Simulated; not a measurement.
{"material": "Pm-3m PrCd(110) on Fd-3m Bi₂Sn₂O₇(110)", "family": "metals on semiconductors and insulators", "design": {"substrate": "Bi2Sn2O7", "film": "PrCd", "fit": 1}, "method": "One abrupt interface between two stoichiometric slabs in vacuum, at 0 K, with the film strained to the substrate. Indices are on the axes of each space group's standard setting. Each crystal was relaxed beforehand in r²SCAN+rVV10 in VASP. The learned potential PET-MAD ranked its faces and endings, and with D3 chose the arrangement, and but for magnetic metals and some other magnets set the film's thinning and inner displacements and each slab's far face, which DFT holds as they are. r²SCAN+rVV10 in our DFT code (PAW, 480 eV, dipole correction) relaxed up to 6 Å on each side of the interface, and the same atoms of each slab alone, for up to three pairs of endings. The values are those of the pair with the highest work of separation less the cost of its two cuts, which is the potential's less what the bare slabs gain in DFT. Band edges are those of the unstrained bulk crystals in HSE06, plus any spin–orbit shift, lined up by the atoms' potentials in each slab's middle, and followed to the interface along any field there. The spin–orbit shifts of Bi₂Sn₂O₇ are HSE06's own, on that build. They're how far the whole zone's edges move, against the mean potential, when the coupling is turned on.", "check_against_measurements": {"summary": "The barriers were compared with published measurements on 249 pairs, whatever face was measured and with a pair's two barriers related by its measured gap, and were 0.45 eV off for electrons and 0.53 for holes (root mean square), with the largest misses on wide gaps. Their differences between two substrates under one metal beat predicting none, though for electrons only narrowly without the gaps of over 5 eV, but those between two metals on one substrate didn't: they were 0.44 eV off against 0.38, though 70% of those measured at 0.2 eV or more had the right sign. The works were compared with those of 62 pairs, mostly from liquid drops on ceramics or glass and then raised by 28% (the median by which the solid metals' calculated surface energies exceed their liquids' measured surface tensions), and were 0.76 J/m² too high on average, most of all on nitrides, SiC and diamond, and their differences were worse than predicting none (1.04 against 0.54 J/m²). The dipole is unchecked. Where two metals' barriers were calculated to differ by 0.65 eV or more, the measured difference was typically a third of that, so a ranking of metals is the calculation's, and may not hold in real contacts. The 25 electron barriers that were calculated at 0.6 eV or less, with 1.5 eV or more for holes, were 0.5 eV too low on average. About a fifth of the library was added after this comparison: most of its magnets, ordered alloys and semimetals, every crystal of over 24 atoms, and those with Pr, Nd or a noble gas. Eleven electron barriers with those metals, seven of them Cr's, were then 0.77 eV off, or 0.43 without Cr on BN, which was 2.2 eV too low. Three more were stopped unfinished.", "properties": {"electron barrier": {"bar": "missed, with an error in a change of substrate of 0.63 eV, against a bar of 0.40 and 1.31 for predicting no change", "least_change_taken_as_resolved": "0.65 eV"}, "hole barrier": {"bar": "missed, with an error in a change of substrate of 0.80 eV, against a bar of 0.40 and 1.71 for predicting no change", "least_change_taken_as_resolved": "0.8 eV"}}, "failed": {"a barrier's change between two metals on one substrate": "an error of 0.44 eV, against a bar of 0.40 and 0.38 for predicting no change", "work of separation": "an error in a change of 1.04 J/m², against a bar of 0.45 and 0.54 for predicting no change"}}, "known_limit": "Against measurements of liquid metals on crystals with a gap, this method's works of separation did worse than predicting no change. They are those of ideal, clean faces, and can be many times the measured ones, above all on diamond, SiC and nitrides. Our DFT code often warns that a k-mesh, which is shifted off Γ, lacks the crystal's symmetry. For 107 bulk crystals with that warning, the HSE06 gaps were within 0.1 eV of VASP's. Its effect on the slabs is untested.", "warnings": ["The 4f electrons of Pr are held in the core, as for a trivalent atom, by pslibrary's PAW files with an added f projector that was set by agreement with VASP.", "Nothing tests how far the two crystals would react in time, or whether this interface could be grown. Other faces, endings or oxygen contents can give very different values."], "caution": "Some of these results are doubtful; see the notes after them.", "substrate": {"formula": "Bi2Sn2O7", "space_group": "Fd-3m", "lattice_lengths_A": [10.61, 10.61, 10.61], "face": "(110)", "cells_in_the_ending": 1, "outer_planes_before_relaxing": "O₂, BiSn at 0.3 Å, O₂ at 0.7 Å, Bi₂Sn₂O₆ at 2.2 Å (the cut goes through a plane of O₄, and leaves it partly filled, with O₂)", "on_the_relaxed_bare_face": "each element's outermost atom lies at a depth of 0.0 Å for O, 0.4 Å for Bi and 0.6 Å for Sn", "hse06_gap_eV": 3.37, "r2scan_rvv10_gap_without_spin_orbit_coupling_eV": 3.09, "spin_orbit_coupling_included": true, "bare_ionisation_energy_eV": 7.22, "bare_electron_affinity_eV": 3.85}, "film": {"formula": "PrCd", "space_group": "Pm-3m", "lattice_lengths_A": [3.85, 3.85, 3.85], "face": "(110)", "cells_in_the_ending": 1, "outer_planes_before_relaxing": "PrCd, PrCd at 2.7 Å", "on_the_relaxed_bare_face": "each element's outermost atom lies at a depth of 0.0 Å for Pr and 0.2 Å for Cd", "note": "The lattice lengths are the unstrained crystal's, and the bare levels the strained film's.", "bare_work_function_eV": 3.55}, "fit": "4 cells of PrCd(110) on 1 of Bi₂Sn₂O₇(110), with [001] along [1-10], in 79.6 Å² and 150 atoms; the film is strained by −2.5% and −2.5% in the plane and +2.8% along its normal", "values": {"electron_barrier_eV": 0.39, "hole_barrier_eV": 2.99, "work_of_separation_J_per_m2": 3.11, "shortest_distance_across_A": 2.19, "interface_dipole_eV": -0.69}, "standard_errors": {}, "definitions": {"electron_barrier_eV": "The substrate's conduction edge less the Fermi level.", "hole_barrier_eV": "The Fermi level less the substrate's valence edge.", "work_of_separation_J_per_m2": "The energy to part the interface into two relaxed slabs, with the film still strained.", "shortest_distance_across_A": "The shortest distance between an atom of the substrate and one of the film.", "interface_dipole_eV": "How far joining raises the film's levels against the substrate's, from where a common vacuum level puts them."}, "search": ["the learned potential PET-MAD, with D3's dispersion, relaxed 32 placings, and has a work of separation of 3.10 J/m² for this one", "Bi₂Sn₂O₇ ends, before relaxing and in one cell of its face, in O₂, BiSn at 0.3 Å, O₂ at 0.7 Å, Bi₂Sn₂O₆ at 2.2 Å (the cut goes through a plane of O₄, and leaves it partly filled, with O₂)", "PrCd ends, before relaxing and in one cell of its face, in PrCd, PrCd at 2.7 Å", "the potential has no spin, and was given La in place of Pr"], "other_endings": [], "bonding": "shortest distance across 2.19 Å (Pr–O, the film's atom first); contacts within 1.17 times their covalent radii and 0.7 Å of both atoms' shortest: Pr–O 15.1 per nm² at 2.19–2.69 Å, Cd–Bi 1.3 per nm² at 2.83 Å, Cd–Sn 1.3 per nm² at 2.89 Å", "structure": {"cell_A": [[7.503, 0.0, 0.0], [0.0, 10.61, 0.0], [0.0, 0.0, 48.0]], "symbols": "O O Bi Sn O O Bi Bi Sn Sn O O O O O O O O O O Bi Bi Sn Sn O O O O Bi Bi Sn Sn O O O O O O O O O O Bi Bi Sn Sn O O O O Bi Bi Sn Sn O O O O O O O O O O Bi Bi Sn Sn O O O O Bi Bi Sn Sn O O O O O O O O O O Bi Bi Sn Sn O O O O Bi Bi Sn Sn O O O O O O O O Bi Sn O O Pr Cd Pr Cd Pr Cd Pr Cd Pr Cd Pr Cd Pr Cd Pr Cd Pr Cd Pr Cd Pr Cd Pr Cd Pr Cd Pr Cd Pr Cd Pr Cd Pr Cd Pr Cd Pr Cd Pr Cd", "substrate_atoms": 110, "positions_from_the_learned_potential_A": [[5.67, 8.4, 7.52], [1.16, 7.92, 7.45], [3.98, 9.72, 7.83], [7.35, 9.35, 8.0], [1.33, 0.12, 8.2], [5.92, 0.25, 8.26], [1.62, 6.99, 9.27], [5.4, 6.33, 9.95], [1.73, 1.24, 9.8], [5.66, 1.37, 9.91], [3.43, 8.52, 9.51], [7.38, 5.56, 9.87], [7.47, 2.26, 9.82], [3.71, 0.93, 9.39], [0.13, 8.5, 9.83], [4.08, 4.67, 9.72], [1.6, 10.59, 11.37], [2.17, 2.69, 11.2], [5.25, 2.57, 11.44], [5.96, 10.57, 11.31], [0.25, 4.08, 11.54], [3.64, 9.12, 11.74], [7.49, 9.26, 11.72], [3.76, 3.96, 11.61], [5.96, 7.95, 12.03], [5.23, 5.38, 11.99], [2.2, 5.23, 12.05], [1.6, 8.02, 12.06], [5.63, 1.33, 13.54], [1.88, 1.33, 13.54], [5.63, 6.63, 13.54], [1.88, 6.63, 13.54], [0.0, 2.65, 13.54], [3.75, 0.0, 13.54], [3.75, 7.49, 13.54], [0.0, 5.77, 13.54], [3.75, 3.12, 13.54], [0.0, 10.15, 13.54], [5.3, 5.31, 15.09], [5.95, 7.96, 15.09], [1.55, 7.96, 15.09], [2.2, 5.31, 15.09], [3.75, 9.28, 15.42], [0.0, 3.98, 15.42], [3.75, 3.98, 15.42], [0.0, 9.28, 15.42], [2.2, 2.65, 15.75], [1.55, 0.0, 15.75], [5.95, 0.0, 15.75], [5.3, 2.65, 15.75], [1.88, 6.63, 17.3], [5.63, 6.63, 17.3], [1.88, 1.33, 17.3], [5.63, 1.33, 17.3], [3.75, 7.96, 17.3], [0.0, 5.31, 17.3], [0.0, 2.19, 17.3], [3.75, 0.46, 17.3], [0.0, 8.42, 17.3], [3.75, 4.84, 17.3], [1.55, 0.0, 18.84], [2.2, 2.65, 18.84], [5.3, 2.65, 18.84], [5.95, 0.0, 18.84], [0.0, 3.98, 19.17], [3.75, 9.28, 19.17], [0.0, 9.28, 19.17], [3.75, 3.98, 19.17], [5.95, 7.96, 19.5], [5.3, 5.31, 19.5], [2.2, 5.31, 19.5], [1.55, 7.96, 19.5], [5.46, 1.47, 20.9], [1.7, 1.14, 20.96], [5.68, 6.62, 21.03], [1.85, 6.62, 20.98], [7.3, 2.72, 21.27], [3.59, 0.03, 21.03], [3.78, 7.48, 21.12], [7.5, 5.78, 20.98], [3.9, 3.15, 21.09], [0.1, 10.1, 21.08], [5.32, 5.31, 22.64], [5.97, 7.97, 22.58], [1.53, 7.93, 22.51], [2.3, 5.32, 22.47], [3.81, 9.06, 22.85], [7.37, 3.76, 23.21], [3.73, 3.98, 22.98], [0.01, 9.26, 22.99], [2.15, 2.78, 23.43], [1.57, 10.61, 23.3], [5.91, 10.48, 23.46], [5.27, 2.7, 23.46], [1.81, 6.46, 24.43], [5.34, 6.34, 24.68], [1.83, 1.34, 24.78], [5.59, 1.26, 24.87], [3.48, 7.76, 24.61], [7.11, 5.07, 25.44], [7.45, 2.03, 24.74], [3.69, 0.78, 25.3], [0.37, 8.34, 24.8], [3.71, 4.95, 24.8], [1.71, 1.86, 26.81], [5.53, 2.08, 26.83], [5.82, 9.21, 26.92], [1.23, 9.2, 26.47], [5.02, 5.7, 27.61], [1.66, 7.17, 26.96], [7.21, 6.91, 40.55], [1.58, 4.26, 40.13], [7.2, 4.25, 37.41], [1.58, 6.9, 37.84], [7.21, 6.91, 34.69], [1.58, 4.26, 34.69], [7.13, 4.08, 31.81], [1.26, 6.89, 31.31], [7.24, 5.89, 27.51], [1.83, 4.07, 29.46], [7.21, 1.61, 40.55], [1.58, 9.57, 40.13], [7.2, 9.56, 37.41], [1.58, 1.6, 37.84], [7.21, 1.6, 34.69], [1.58, 9.56, 34.69], [7.24, 9.77, 32.15], [1.82, 1.64, 31.35], [7.35, 1.67, 28.05], [1.36, 9.51, 29.52], [3.46, 6.91, 40.55], [5.34, 4.26, 40.13], [3.45, 4.25, 37.41], [5.34, 6.9, 37.84], [3.45, 6.91, 34.69], [5.33, 4.26, 34.69], [3.46, 4.44, 32.05], [5.59, 6.96, 31.44], [3.51, 7.03, 28.33], [4.95, 4.06, 29.32], [3.46, 1.61, 40.55], [5.34, 9.57, 40.13], [3.45, 9.56, 37.41], [5.34, 1.6, 37.84], [3.45, 1.6, 34.69], [5.33, 9.56, 34.69], [3.32, 9.38, 31.99], [5.04, 1.54, 31.33], [3.65, 1.12, 27.75], [5.43, 9.56, 29.7]], "relaxed_positions_A": [[5.67, 8.4, 7.52], [1.16, 7.92, 7.45], [3.98, 9.72, 7.83], [7.35, 9.35, 8.0], [1.33, 0.12, 8.2], [5.92, 0.25, 8.26], [1.62, 6.99, 9.27], [5.4, 6.33, 9.95], [1.73, 1.24, 9.8], [5.66, 1.37, 9.91], [3.43, 8.52, 9.51], [7.38, 5.56, 9.87], [7.47, 2.26, 9.82], [3.71, 0.93, 9.39], [0.13, 8.5, 9.83], [4.08, 4.67, 9.72], [1.6, 10.59, 11.37], [2.17, 2.69, 11.2], [5.25, 2.57, 11.44], [5.96, 10.57, 11.31], [0.25, 4.08, 11.54], [3.64, 9.12, 11.74], [7.49, 9.26, 11.72], [3.76, 3.96, 11.61], [5.96, 7.95, 12.03], [5.23, 5.38, 11.99], [2.2, 5.23, 12.05], [1.6, 8.02, 12.06], [5.63, 1.33, 13.54], [1.88, 1.33, 13.54], [5.63, 6.63, 13.54], [1.88, 6.63, 13.54], [0.0, 2.65, 13.54], [3.75, 0.0, 13.54], [3.75, 7.49, 13.54], [0.0, 5.77, 13.54], [3.75, 3.12, 13.54], [0.0, 10.15, 13.54], [5.3, 5.31, 15.09], [5.95, 7.96, 15.09], [1.55, 7.96, 15.09], [2.2, 5.31, 15.09], [3.75, 9.28, 15.42], [0.0, 3.98, 15.42], [3.75, 3.98, 15.42], [0.0, 9.28, 15.42], [2.2, 2.65, 15.75], [1.55, 0.0, 15.75], [5.95, 0.0, 15.75], [5.3, 2.65, 15.75], [1.88, 6.63, 17.3], [5.63, 6.63, 17.3], [1.88, 1.33, 17.3], [5.63, 1.33, 17.3], [3.75, 7.96, 17.3], [0.0, 5.31, 17.3], [0.0, 2.19, 17.3], [3.75, 0.46, 17.3], [0.0, 8.42, 17.3], [3.75, 4.84, 17.3], [1.55, 0.0, 18.84], [2.2, 2.65, 18.84], [5.3, 2.65, 18.84], [5.95, 0.0, 18.84], [0.0, 3.98, 19.17], [3.75, 9.28, 19.17], [0.0, 9.28, 19.17], [3.75, 3.98, 19.17], [5.95, 7.96, 19.5], [5.3, 5.31, 19.5], [2.2, 5.31, 19.5], [1.55, 7.96, 19.5], [5.42, 1.54, 21.12], [1.73, 1.09, 21.08], [5.64, 6.61, 21.05], [1.86, 6.64, 21.02], [7.47, 2.83, 21.29], [3.72, 0.01, 21.1], [3.76, 7.52, 21.12], [7.49, 5.78, 21.02], [3.84, 3.14, 21.06], [0.11, 10.08, 21.06], [5.21, 5.34, 22.59], [5.97, 8.03, 22.55], [1.51, 7.89, 22.58], [2.17, 5.19, 22.42], [4.0, 9.05, 22.94], [7.75, 4.03, 22.96], [3.73, 4.0, 22.96], [0.05, 9.28, 22.98], [2.11, 2.76, 23.35], [1.54, 10.71, 23.13], [5.95, 10.54, 23.36], [5.15, 2.55, 23.2], [1.67, 6.73, 24.81], [5.24, 6.17, 25.0], [1.79, 1.32, 24.79], [5.59, 1.4, 24.79], [3.69, 7.65, 24.72], [7.63, 5.42, 26.33], [7.43, 2.29, 24.75], [3.71, 0.82, 25.21], [0.42, 8.54, 24.87], [3.7, 4.79, 24.85], [1.92, 2.42, 26.58], [5.36, 2.72, 26.4], [5.73, 9.74, 26.78], [1.14, 9.78, 26.58], [5.08, 6.34, 27.27], [1.78, 7.64, 26.9], [7.32, 7.47, 40.42], [1.69, 4.83, 40.0], [7.31, 4.82, 37.28], [1.7, 7.47, 37.71], [7.32, 7.47, 34.56], [1.69, 4.82, 34.56], [7.24, 4.62, 31.61], [1.39, 7.5, 31.24], [7.26, 6.92, 27.99], [1.98, 4.73, 29.31], [7.32, 2.17, 40.42], [1.69, 10.13, 40.0], [7.31, 10.12, 37.28], [1.7, 2.16, 37.71], [7.32, 2.17, 34.56], [1.69, 10.12, 34.56], [7.34, 10.36, 32.02], [1.95, 2.17, 31.09], [7.44, 3.33, 27.07], [1.55, 10.22, 29.41], [3.57, 7.47, 40.42], [5.45, 4.83, 40.0], [3.56, 4.82, 37.28], [5.45, 7.47, 37.71], [3.57, 7.47, 34.56], [5.44, 4.82, 34.56], [3.54, 5.02, 31.84], [5.7, 7.54, 31.21], [3.57, 7.64, 28.29], [5.04, 4.76, 29.19], [3.57, 2.17, 40.42], [5.45, 10.13, 40.0], [3.56, 10.12, 37.28], [5.45, 2.16, 37.71], [3.57, 2.17, 34.56], [5.44, 10.12, 34.56], [3.51, 9.95, 31.89], [5.13, 2.12, 31.23], [3.74, 1.88, 27.68], [5.57, 10.26, 29.56]], "largest_force_eV_per_A": 0.059}, "notes_on_the_results": {"warnings": ["Bi₂Sn₂O₇'s bare levels, and so the dipole, are those of its partly filled plane, and may be far from a real surface's. So may the line-up, where the crystals hardly bond.", "The joined cell has rearranged, moving an atom of O in Bi₂Sn₂O₇ by 2.8 Å and an atom of Pr in PrCd by 2.2 Å, and another search could end elsewhere.", "The crystals have begun to react or mix, and the values include that. These atoms have lost at least half of their shortest bonds to their own crystal, and are bonded to the other: 3 O of Bi₂Sn₂O₇ (from Sn to Pr), 1 Bi of Bi₂Sn₂O₇ (from O to Cd), 1 Sn of Bi₂Sn₂O₇ (from O to Cd) and 1 Pr of PrCd (from Cd to O).", "In the joined cell, through much of the slab of PrCd, some distances between neighbours have changed by about 0.5 Å beyond any strain, so it may no longer have the structure that is named.", "The comparison with measurements had no search of the whole zone, and took every spin–orbit shift from r²SCAN, so it doesn't test how the edges of Bi₂Sn₂O₇ are found here."]}, "run_times": ["structure search with the learned potential PET-MAD and D3 (150 atoms): 542 s on 16 vCPUs (Intel Xeon).", "r²SCAN+rVV10 potentials and edges of a bulk crystal in our DFT code (22 atoms): 18 s on 16 vCPUs (AMD EPYC).", "HSE06 band edges of a bulk crystal in our DFT code (22 atoms): 12 s on 60 vCPUs (AMD EPYC).", "r²SCAN+rVV10 relaxation of a slab in our DFT code, 4 runs (40 to 150 atoms): 69 to 1,274 s each on 16 vCPUs (AMD EPYC).", "r²SCAN+rVV10 single point of a slab in our DFT code (150 atoms): 236 s on 60 vCPUs (Intel Xeon).", "r²SCAN+rVV10 single point of a slab in our DFT code, 2 runs (40 to 110 atoms): 66 to 113 s each on 16 vCPUs (AMD EPYC).", "HSE06 band edges of Bi₂Sn₂O₇, at listed points and over the zone, in our DFT code (22 atoms): 24 s on 16 vCPUs (AMD EPYC).", "HSE06 band edges of Bi₂Sn₂O₇ over the zone, without and with spin–orbit coupling, each started from r²SCAN, in our DFT code (22 atoms): 488 s on 16 vCPUs (Intel Xeon)."]}